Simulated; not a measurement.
{"subject": "The ideal tensile strength of the Σ9 (221)[1-10] symmetric tilt boundary of Au (fcc), with Sn in place of Au", "series": ["Tensile strength of the Σ9 (221)[1-10] symmetric tilt boundary of Au (fcc) with guests, at 2.0 atoms per nm²", "Tensile strength of grain boundaries of Au (fcc) with Sn"], "method": "Plane-wave PAW DFT in VASP 6.6.1 (our patched build, which its runs name), at 0 K, without vibrations or spin–orbit coupling. A periodic bicrystal is stretched along its boundaries' normal, with its width held at the bulk's and no shear strain, and its atoms are relaxed at each step. The strength is the highest normal stress on that path. r²SCAN, PBEsol and RPBE each have a path of their own, on their own lattice and with their own random shaking. The cell is too small for a crack or a dislocation to start locally, so this is an ideal strength, far above a real one. The cell has 76 sites, is 5.8 Å across at its narrowest, and has two equivalent boundaries about 13 Å apart. Their starting form was proposed by a search on potentials, relaxed by DFT in our DFT code, and scaled to VASP's lattice. Strains count from that clean cell's height. Each boundary has one Sn atom for every 0.51 nm², started at the site that was lowest for it in a wider cell, though another may be lower at this coverage. Whether so much would gather there isn't tested. A large guest's path starts compressed, and that of a small one on a site may start stretched. The clean boundary is pulled in the same cell, which may be wider than its smallest repeat, and so weaker. The steps are of 3% strain, until the stress has fallen by a fifth, or for three steps after its highest. A bicrystal goes on past such a fall while it has slid more than it has opened, and for up to six steps after its highest while its stress is rising again. Two more, of 1.5% and 0.75%, then start from the highest point so far, and from any earlier peak that it fell a fifth from. Each step's start is shaken by 0.02 Å, and relaxed without symmetry, by an optimiser of ours, to 0.008 eV/Å, or until its stress is 30% under the highest. So a stress that is marked as not fully relaxed shows only where we stopped, and might have fallen to nothing. No test for saddles follows, and the highest point usually lies slightly past an instability. The datasets are Au and Sn_d, the cutoff is 450 eV, and the Gaussian smearing is 0.15 eV. The bicrystal's mesh is 5×3×1. Stresses are corrected for the basis's own (Pulay) stress, which was found from the bulk's energies, and is +0.0 GPa in r²SCAN. The k-points that are listed for the lattice's runs are counted before the crystal's symmetry reduced them. The paths have no spin.", "known_errors": "In our tests, other shaking and a finer k-mesh changed 15 strengths of six boundaries by a median 2%, but one by over 10% (Cu with Bi), and moved Cu's stresses before the peak by up to 9% of its strength, and Al's by about 5%. Merely rerunning an Ir boundary that rearranges changed its strength by up to 12%. Doubling the cell's narrow side lowered the strength of Mo's Σ5 (310) by 11%, and made the Σ3 (111) of Mo and W give way sooner too, but didn't change that of NiAl's Σ5 (310). A second code, our DFT code, with the unstretched cell's height and shear relaxed, gave seven r²SCAN strengths from 5% lower to 0.5% higher. ", "lab_check": "This sort passed its lab check, of the sign of a guest's effect in metals, but with no margin. By the median of two or three boundaries, r²SCAN had the right sign for 36 of 37 pairs of guest and metal that mechanical tests find embrittled, and for 4 of 6 that they find strengthened. Three of those six changes are within 2% of zero, and it wrongly has Th weaken Ir by about 30%. Two more pairs had too few values. Most of the measurements are loose, and the strengths' sizes are unchecked.", "the_clean_boundary": {"strain_percent_and_stress_GPa": {"r²SCAN": [[0.0], [3.0], [6.0], [9.0, 8.1], [9.75, 8.3], [10.5, 6.5], [12.0], [15.0, 7.3], [18.0, 7.3]], "PBEsol": [[0.0], [3.0], [6.0], [9.0, 10.5], [12.0, 11.9], [15.0, 13.2], [16.5, 13.8], [17.25, 14.0], [18.0, 9.1, "not fully relaxed"]], "RPBE": [[0.0], [3.0], [6.0], [9.0, 5.7], [9.75, 3.9, "not fully relaxed"], [10.5, 4.0, "not fully relaxed"], [12.0, 4.0], [15.0, 3.8, "not fully relaxed"], [18.0, 3.4, "not fully relaxed"]]}, "strength_GPa": {"r²SCAN": 8.3, "PBEsol": 14.0, "RPBE": 5.7}, "r²SCAN_at_the_highest_stress": {"mean_sideways_stress_GPa": 9.3, "shear_stress_on_the_plane_GPa": 0.0}, "r²SCAN_structures": {"most_stretched_bond": {"atoms": "Au–Au", "length_A": {"at_0_percent": 3.01, "at_the_highest_stress": 3.71}, "its_nearer_atom_from_a_boundary_A": 1.8}, "roomiest_hole": {"at_0_percent": {"radius_to_the_nearest_nucleus_A": 2.2, "that_atom's_first_distance_from_a_boundary_A": 1}, "at_the_highest_stress": {"radius_to_the_nearest_nucleus_A": 2.4, "that_atom's_first_distance_from_a_boundary_A": 1}, "at_18_percent": {"radius_to_the_nearest_nucleus_A": 2.7, "that_atom's_first_distance_from_a_boundary_A": 1}}, "largest_sideways_slip_between_neighbours_A": {"at_the_highest_stress": 0.3, "at_18_percent": 1.7}}}, "the_boundary_with_Sn": {"strain_percent_and_stress_GPa": {"r²SCAN": [[0.0, -0.9], [3.0, 3.4], [6.0, 6.3], [9.0, 7.8], [10.5, 8.1], [11.25, 7.1, "not fully relaxed"], [12.0, 7.4], [15.0, 6.0, "not fully relaxed"], [18.0, 6.6], [21.0, 5.4, "not fully relaxed"]], "PBEsol": [[0.0, -1.1], [3.0, 4.0], [6.0, 7.5], [9.0, 9.5], [12.0, 10.2], [12.75, 7.8], [13.5, 7.2, "not fully relaxed"], [15.0, 7.2, "not fully relaxed"], [18.0, 6.6, "not fully relaxed"], [21.0, 7.2, "not fully relaxed"]], "RPBE": [[0.0, -1.0], [3.0, 2.3], [6.0, 4.6], [9.0, 5.7], [10.5, 5.7], [11.25, 4.0, "not fully relaxed"], [12.0, 4.6], [15.0, 4.0, "not fully relaxed"], [18.0, 4.0, "not fully relaxed"]]}, "strength_GPa": {"r²SCAN": 8.1, "PBEsol": 10.2, "RPBE": 5.7}, "r²SCAN_at_the_highest_stress": {"mean_sideways_stress_GPa": 9.3, "shear_stress_on_the_plane_GPa": 0.1}, "r²SCAN_structures": {"most_stretched_bond": {"atoms": "Au–Au", "length_A": {"at_0_percent": 2.89, "at_the_highest_stress": 3.69}, "its_nearer_atom_from_a_boundary_A": 0.6}, "roomiest_hole": {"at_0_percent": {"radius_to_the_nearest_nucleus_A": 2.2, "that_atom's_first_distance_from_a_boundary_A": 1}, "at_the_highest_stress": {"radius_to_the_nearest_nucleus_A": 2.4, "that_atom's_first_distance_from_a_boundary_A": 1}, "at_21_percent_not_fully_relaxed": {"radius_to_the_nearest_nucleus_A": 3.4, "that_atom's_first_distance_from_a_boundary_A": 1}}, "largest_sideways_slip_between_neighbours_A": {"at_the_highest_stress": 0.4, "at_21_percent_not_fully_relaxed": 4.5}}}, "result": {"strength_GPa": {"r²SCAN": 8.1, "PBEsol": 10.2, "RPBE": 5.7}, "change_from_the_clean_boundary_percent": {"r²SCAN": -2.5, "PBEsol": -27.0, "RPBE": 0.8}, "agreement": "The methods span 44% of the highest strength. In PBEsol it's weaker than the clean boundary. In r²SCAN and RPBE it's within 10% of the clean boundary, which is too close to tell."}, "structure": {"about": "The bicrystal at its highest stress, relaxed in r²SCAN, in Cartesian Å. Its boundaries began near 0.5 and 0.0 of its height.", "cell": [[5.836, 0.0, 0.0], [2.918, 8.755, 0.0], [0.0, 0.0, 29.646]], "atoms": ["Au 2.19 2.28 0.18", "Au 6.60 4.36 1.52", "Au 8.08 6.80 2.02", "Au 0.78 0.40 2.93", "Au 2.22 2.84 3.69", "Au 6.60 5.38 4.40", "Au 8.05 7.79 5.21", "Au 0.76 1.53 5.96", "Au 2.20 4.07 6.64", "Au 6.55 6.56 7.40", "Au 2.19 0.29 8.20", "Au 6.55 2.84 8.86", "Au 2.17 5.34 9.60", "Au 6.56 7.75 10.43", "Au 2.16 1.50 11.01", "Au 6.53 3.98 11.88", "Au 2.15 6.34 12.80", "Au 6.53 8.80 13.32", "Au 6.55 6.69 15.39", "Au 2.18 4.27 16.29", "Au 0.72 1.93 17.21", "Au 8.01 8.21 17.57", "Au 6.57 5.83 18.43", "Au 2.19 3.41 19.41", "Au 0.75 0.85 19.96", "Au 8.04 7.12 20.63", "Au 6.58 4.72 21.63", "Au 2.19 2.21 22.24", "Au 6.58 8.44 22.82", "Au 2.19 6.04 23.83", "Au 6.56 3.55 24.51", "Au 2.19 0.96 25.02", "Au 6.58 7.32 26.04", "Au 2.21 4.93 26.89", "Au 6.59 2.45 27.25", "Au 2.21 0.06 28.07", "Au 6.58 6.44 29.08", "Au 3.70 4.33 1.50", "Au 5.15 6.82 2.02", "Au 3.70 0.39 2.94", "Au 5.14 2.87 3.81", "Au 3.66 5.38 4.39", "Au 5.13 7.82 5.14", "Au 3.65 1.53 5.95", "Au 5.11 4.08 6.62", "Au 3.67 6.57 7.41", "Au 5.11 0.30 8.18", "Au 3.65 2.84 8.86", "Au 5.09 5.31 9.68", "Au 3.62 7.75 10.42", "Au 5.08 1.53 11.13", "Au 3.60 3.99 11.87", "Au 5.07 6.31 12.80", "Au 3.63 8.78 13.30", "Au 5.12 2.09 14.65", "Au 3.64 6.69 15.38", "Au 5.10 4.32 16.39", "Au 3.64 1.93 17.20", "Au 5.10 8.23 17.56", "Au 3.64 5.83 18.43", "Au 5.11 3.44 19.45", "Au 3.66 0.85 19.96", "Au 5.11 7.11 20.66", "Au 3.64 4.72 21.63", "Au 5.11 2.20 22.23", "Au 3.64 8.44 22.83", "Au 5.11 6.05 23.80", "Au 3.64 3.55 24.51", "Au 5.11 0.99 25.05", "Au 3.65 7.32 26.03", "Au 5.13 4.92 26.90", "Au 3.66 2.46 27.27", "Au 5.12 0.12 28.17", "Au 3.67 6.44 29.08", "Sn 2.17 2.50 14.01", "Sn 5.14 1.88 0.81"]}, "run_times": ["r²SCAN stresses of the perfect crystal, for its lattice, in VASP (1 atoms): 105 s on 16 vCPUs (AMD EPYC).", "PBEsol stresses of the perfect crystal, for its lattice, in VASP (1 atoms): 40 s on 16 vCPUs (AMD EPYC).", "RPBE stresses of the perfect crystal, for its lattice, in VASP (1 atoms): 52 s on 16 vCPUs (AMD EPYC).", "r²SCAN relaxation in VASP, 19 runs (76 atoms): 2,146 to 25,848 s each on 32 vCPUs (AMD EPYC, Intel Xeon).", "PBEsol relaxation in VASP, 19 runs (76 atoms): 759 to 13,730 s each on 32 vCPUs (AMD EPYC, Intel Xeon).", "RPBE relaxation in VASP, 18 runs (76 atoms): 868 to 13,472 s each on 32 vCPUs (AMD EPYC, Intel Xeon)."]}